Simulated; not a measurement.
{"reaction": "MoO2Br2 + Si(OSiH3)3 → MoO2Br + SiBr(OSiH3)3", "site": "Si(OSiH3)3 stands for an E′ centre, which is a threefold Si with an unpaired electron. The surface is silica.", "what": "Abstraction. It breaks Mo–Br, and makes Si–Br.", "about": "In area-selective deposition, unwanted growth often starts at a few sites or flaws of the surface that should stay bare. This is one first reaction at such a site, of a precursor, a fragment of one, an inhibitor, a co-reactant or a by-product. The second reactant is a small molecule that stands for one site of a surface, and its other groups only cap the bonds that would go on into the solid. It's free in the gas, so it lacks the solid's stiffness, crowding and neighbouring sites, and a cap that bends round and binds can set a value or a trend. Each molecule is taken as a monomer, though some dimerise, as many of Al's do. The entropies and rates are those of two free molecules, so they don't give a chance of sticking to a surface. The reaction was listed by rule, so the same pair may react faster in another way, and its molecules may never have been made. A complex may be held by a cap, and needn't be the lowest. Formulas show which atoms were joined at the start, and no multiple bonds.", "method": {"program": "PySCF 2.15.1, in Gaussian basis sets with density fitting. Elements beyond Kr have scalar-relativistic core potentials, and lighter ones no relativity.", "search": "The learned potential OrbMol-v2 searched each molecule's shapes, conformers and spins. It sought the path from random guesses with the bonds half made, and by drawing the free molecules together, and followed each saddle down on both sides. Isomers of one complex are taken to interconvert freely.", "structures": "The lowest few forms of each molecule and the lowest path's saddles were relaxed in ωB97X-D3(BJ), in def2-TZVP with def2-SVP on C and H. So were that path's intermediates, and the reactants' complex and the deepest one where the potential binds them by over 34 kJ/mol, in one whole spin. That functional also gave the harmonic vibrations (by finite differences), the dipoles, the Mayer bond orders and the Hirshfeld charges, whose free atoms are spherical, spin-restricted Hartree–Fock ones.", "energies": "Single points on those structures in def2-TZVPD, with no counterpoise correction. ωB97M-V is the main method, and each molecule has the spin that is lowest in it. Open shells are unrestricted, and so is a singlet saddle, pair's complex or molecule with a partly filled d shell, where ωB97X-D3(BJ) finds that lower. Those states were tested for stability only in that functional, from which the others start. The d⁰ molecules of Cr, Ru and Os were tested too, unless a doubt says otherwise, but are taken as open shells only where all four functionals prefer that by 8 kJ/mol or more, since exact exchange favours it. Other singlet molecules are restricted and untested. r²SCAN has no exact exchange, and usually puts barriers too low. Spin–orbit coupling is left out, but for the levels of free O, OH and halogen atoms, which are from separate first-order PBE0 runs in our DFT code.", "CCSD(T)": "On restricted Hartree–Fock orbitals with a frozen core, in def2-TZVPP, plus MP2's change on going to def2-QZVPP. It isn't extrapolated to a complete basis. Transition metals' outer s and p shells, and the d shells of Ga to Br and In to I, are correlated in these valence bases with no counterpoise correction, which overbinds their saddles and complexes (by up to 26 kJ/mol, or 39%, in a few tests in MP2).", "thermal_terms": "Ideal gases at 1 bar, of rigid rotors with unscaled harmonic vibrations, each in one conformer. The entropy of modes under about 100 cm⁻¹ is damped by Grimme's formula. All the methods share these terms.", "rates": "Transition-state theory from the free reactants over each saddle, with Eckart's tunnelling. That is in series with their meeting, as hard spheres 5 Å across, and with the products' parting, by detailed balance with such a meeting (or for a single product, with its falling apart at kT/h). They're forward rates, in the limit of high pressure, with any complex in a steady state. An error of 10 kJ/mol changes one eightfold at 300 °C. The shared entropies' error can be tenfold too, and isn't in the spread."}, "known_errors": ["Against measurements on small molecules, ωB97M-V missed three of our five marks. Its reaction enthalpies are off by 7 kJ/mol on average (8%) in 27 cases with no transition metal, which passed, and by 20 (24%) in 14 with one, which missed. Its 16 rates of abstraction are off threefold on average, which passed. Its 12 other rates are off twentyfold, and their changes between like cases by 106%, which missed. The worst are its only two of transition metals: Ti(NMe2)4 with NH3 is ten million times too slow, for no known reason, and Fe(CO)4 with H2, which changes spin, 20,000 times too fast. Its 20 activation energies are off by 7 kJ/mol (42%), which missed. In that order CCSD(T), which lacks that Ti case, is off by 6%, 16%, elevenfold, eightfold and 21%. Four more cases have no calculated rate. Nearly all the rates are of silanes and germanes, and none is of Mo, W, Ru, Rh or Ir, nor of an exchange between centres, a silylation, an addition to an oxo or a transfer of O.", "In 47 random cases with a rate, most of them small, a separate search from other random starts gave one over ten times higher in 1 (2%), by 300,000 times, and over ten times lower in 2.", "DFT refines only the potential's lowest saddle for a stage, unless that fails. ", "No site's model was checked against a measurement on a surface. So a small difference between two sites may be chance."], "molecules": {"MoO2Br2": {"spin": "singlet", "reacting_bonds": ["Mo–Br 2.38 Å, order 1.03"], "charges_e": ["Mo +0.83"], "dipole_D": 1.25, "symmetry_number": 2}, "Si(OSiH3)3": {"spin": "doublet", "dipole_D": 0.33, "symmetry_number": 3}, "MoO2Br": {"spin": "doublet", "charges_e": ["Mo +0.83"], "dipole_D": 2.05, "symmetry_number": 1}, "SiBr(OSiH3)3": {"spin": "singlet", "reacting_bonds": ["Si–Br 2.22 Å, order 1.08"], "charges_e": ["Si +0.55"], "dipole_D": 0.09, "symmetry_number": 3}}, "reaction_enthalpy_at_298_K_kJ_mol": {"ωB97M-V": -98.9, "PW6B95-D3(BJ)": -73.6, "PBE0-D3(BJ)": -67.8, "r²SCAN-D4": -46.6, "CCSD(T)": -77.9, "range": "52.3 kJ/mol, 72% of their mean size", "signs": "agree"}, "of_which_zero_point_kJ_mol": 1.9, "reaction_entropy_at_298_K_J_mol_K": -1.5, "ωB97M-V_reaction_free_energy_at_1_bar_kJ_mol": {"100 °C": -98.6, "200 °C": -98.7, "300 °C": -98.9, "400 °C": -99.1}, "paths": [{"whole_spin": "doublet", "tries": 288, "path": "The lowest that one search found. A lower one may exist.", "another_search": "Those tries were in two searches, of which the other gave a path that DFT didn't confirm whole.", "stages": [{"saddle_between": "the reactants' complex and an intermediate with both the old and the new bonds, by descents in DFT", "imaginary_mode_cm-1": "173i", "enthalpy_over_the_free_reactants_at_298_K_kJ_mol": {"ωB97M-V": -10.9, "PW6B95-D3(BJ)": -31.7, "PBE0-D3(BJ)": -25.9, "r²SCAN-D4": -22.2, "range": "20.8 kJ/mol, 92% of their mean size", "signs": "agree"}, "of_which_zero_point_kJ_mol": 3.2, "entropy_at_298_K_J_mol_K": -203.4, "parting": ["Mo–Br 2.40 Å, order 0.97"], "forming": ["Si–Br 2.97 Å, order 0.20"], "charge_on_the_first_reactants_atoms_e": 0.05, "spin_on_them": 0.25, "structure_Å": "Mo 0.00 0.00 0.00; Br -1.76 1.24 1.05; Br -0.67 -2.29 -0.22; O 0.32 0.64 -1.50; O 1.39 0.09 0.90; Si -1.73 -1.38 3.58; H -1.71 -2.56 4.48; H -1.95 -0.14 4.36; H -0.44 -1.28 2.86; O -2.96 -1.59 2.50; Si -3.97 -0.68 1.60; O -5.47 -0.76 2.23; Si -6.07 -1.11 3.72; H -7.30 -0.31 3.92; H -6.39 -2.56 3.81; H -5.07 -0.77 4.77; O -4.00 -1.25 0.08; Si -3.81 -0.95 -1.52; H -5.03 -0.28 -2.04; H -2.64 -0.06 -1.75; H -3.60 -2.24 -2.21"}], "lowest_complexes_found": [{"what": "the products' complex", "enthalpy_over_the_free_reactants_at_298_K_kJ_mol": {"ωB97M-V": -211.4, "PW6B95-D3(BJ)": -189.9, "PBE0-D3(BJ)": -173.4, "r²SCAN-D4": -140.6, "range": "70.8 kJ/mol, 40% of their mean size", "signs": "agree"}, "entropy_at_298_K_J_mol_K": -221.5, "parting": ["Mo–Br 4.76 Å, order 0.00"], "forming": ["Si–Br 2.17 Å, order 1.26"], "other_bonds_between_the_two": ["Mo–O 2.33 Å, order 0.17", "Mo–O 2.33 Å, order 0.17"], "charge_on_the_first_reactants_atoms_e": -0.21, "spin_on_them": 0.94}, {"what": "the reactants' complex", "enthalpy_over_the_free_reactants_at_298_K_kJ_mol": {"ωB97M-V": -31.1, "PW6B95-D3(BJ)": -39.9, "PBE0-D3(BJ)": -29.4, "r²SCAN-D4": -23.3, "range": "16.6 kJ/mol, 54% of their mean size", "signs": "agree"}, "entropy_at_298_K_J_mol_K": -211.6, "parting": ["Mo–Br 2.41 Å, order 1.05"], "forming": ["Si–Br 4.09 Å, order 0.00"], "other_bonds_between_the_two": ["Mo–O 2.54 Å, order 0.15"], "charge_on_the_first_reactants_atoms_e": 0.06, "spin_on_them": 0.02}]}], "rates": {"caution": "Some of these results are doubtful; see the notes after them.", "°C": [100, 200, 300, 400], "log10_rate_constant_cm3_per_molecule_and_s": {"ωB97M-V": [-15.5, -15.7, -15.8, -15.8], "PW6B95-D3(BJ)": [-12.6, -13.4, -13.9, -14.2], "PBE0-D3(BJ)": [-13.4, -14.1, -14.4, -14.6], "r²SCAN-D4": [-14.0, -14.5, -14.8, -14.9], "range": [2.9, 2.3, 1.9, 1.6]}, "ωB97M-V_log10_chance_per_collision": [-5.9, -6.1, -6.2, -6.3], "ωB97M-V_limited_at_300_°C_by": "a saddle", "ωB97M-V_tunnelling_factor_at_the_highest_saddle": [1.0, 1.0, 1.0, 1.0], "notes_on_the_results": {"caution": ["The other search's path has no rate, and may lie lower, so the real rate may be far higher than the one given."]}}, "doubts": ["Some of these results are doubtful; see the notes after them."], "notes_on_the_results": {"doubts": ["The pair has a bound form at -211 kJ/mol in ωB97M-V, far under both the free reactants and the products. Unless only a cap holds that, the molecule may stay on the site instead, or react in another way.", "In DFT the doublet path stops at an intermediate, and the rest of the way wasn't followed, so a higher saddle may have been missed.", "Its highest saddle lies below the free reactants in electronic energy, where transition-state theory overstates the rate. No barrier was sought on the way into the complex before it.", "The other search's path has no rate, and may lie lower, so the real rate may be far higher than the one given."]}, "run_times": ["search over shapes, conformers and spins, with the learned potential OrbMol-v2, 4 runs (4 to 17 atoms): 14 to 60 s each on 4 vCPUs (AMD EPYC, Intel Xeon).", "ωB97X-D3(BJ) relaxations and vibrations, and single points in four functionals, in PySCF, 2 runs (5 to 16 atoms): 280 to 1,794 s each on 8 vCPUs (AMD EPYC).", "ωB97X-D3(BJ) relaxations and vibrations, and single points in four functionals, in PySCF, 2 runs (4 to 17 atoms): 415 to 1,427 s each on 16 vCPUs (AMD EPYC).", "search for a reaction's path, with the learned potential OrbMol-v2, 2 runs (21 atoms): 661 to 775 s each on 16 vCPUs (AMD EPYC).", "ωB97X-D3(BJ) saddle search and vibrations, and single points in four functionals, in PySCF (21 atoms): 17,858 s on 32 vCPUs (AMD EPYC).", "ωB97X-D3(BJ) relaxation of a complex, its vibrations, and single points in four functionals, in PySCF, 4 runs (21 atoms): 5,224 to 9,496 s each on 32 vCPUs (AMD EPYC, Intel Xeon).", "ωB97X-D3(BJ) single points along a path, and a saddle search from its top, in PySCF (21 atoms): 12,738 s on 32 vCPUs (AMD EPYC).", "CCSD(T) in a triple-zeta basis, and MP2 in that and a quadruple-zeta one, in PySCF, 2 runs (4 to 5 atoms): 795 to 796 s each on 8 vCPUs (AMD EPYC).", "CCSD(T) in a triple-zeta basis, and MP2 in that and a quadruple-zeta one, in PySCF, 2 runs (16 to 17 atoms): 5,037 to 6,995 s each on 32 vCPUs (AMD EPYC)."]}